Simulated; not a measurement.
{"material": "P6₃/mmc Hf₃Al₃C₅(0001) on P4₁2₁2 TeO₂(101)", "family": "metals on semiconductors and insulators", "design": {"substrate": "TeO2", "film": "Hf3Al3C5", "fit": 1}, "method": "One abrupt interface between two stoichiometric slabs in vacuum, at 0 K, with the film strained to the substrate. Indices are on the axes of each space group's standard setting. Each crystal was relaxed beforehand in r²SCAN+rVV10 in VASP. The learned potential PET-MAD ranked its faces and endings, and with D3 chose the arrangement, and but for magnetic metals and some other magnets set the film's thinning and inner displacements and each slab's far face, which DFT holds as they are. r²SCAN+rVV10 in our DFT code (PAW, 480 eV, dipole correction) relaxed up to 6 Å on each side of the interface, and the same atoms of each slab alone, for up to three pairs of endings. The values are those of the pair with the highest work of separation less the cost of its two cuts, which is the potential's less what the bare slabs gain in DFT. Band edges are those of the unstrained bulk crystals in HSE06, plus any spin–orbit shift from r²SCAN in VASP, lined up by the atoms' potentials in each slab's middle, and followed to the interface along any field there.", "check_against_measurements": {"summary": "The barriers were compared with published measurements on 249 pairs, whatever face was measured and with a pair's two barriers related by its measured gap, and were 0.45 eV off for electrons and 0.53 for holes (root mean square), with the largest misses on wide gaps. Their differences between two substrates under one metal beat predicting none, though for electrons only narrowly without the gaps of over 5 eV, but those between two metals on one substrate didn't: they were 0.44 eV off against 0.38, though 70% of those measured at 0.2 eV or more had the right sign. The works were compared with those of 62 pairs, mostly from liquid drops on ceramics or glass and then raised by 28% (the median by which the solid metals' calculated surface energies exceed their liquids' measured surface tensions), and were 0.76 J/m² too high on average, most of all on nitrides, SiC and diamond, and their differences were worse than predicting none (1.04 against 0.54 J/m²). The dipole is unchecked. Where two metals' barriers were calculated to differ by 0.65 eV or more, the measured difference was typically a third of that, so a ranking of metals is the calculation's, and may not hold in real contacts. The 25 electron barriers that were calculated at 0.6 eV or less, with 1.5 eV or more for holes, were 0.5 eV too low on average. About a fifth of the library was added after this comparison: most of its magnets, ordered alloys and semimetals, every crystal of over 24 atoms, and those with Pr, Nd or a noble gas. Eleven electron barriers with those metals, seven of them Cr's, were then 0.77 eV off, or 0.43 without Cr on BN, which was 2.2 eV too low. Three more were stopped unfinished.", "properties": {"electron barrier": {"bar": "missed, with an error in a change of substrate of 0.63 eV, against a bar of 0.40 and 1.31 for predicting no change", "least_change_taken_as_resolved": "0.65 eV"}, "hole barrier": {"bar": "missed, with an error in a change of substrate of 0.80 eV, against a bar of 0.40 and 1.71 for predicting no change", "least_change_taken_as_resolved": "0.8 eV"}}, "failed": {"a barrier's change between two metals on one substrate": "an error of 0.44 eV, against a bar of 0.40 and 0.38 for predicting no change", "work of separation": "an error in a change of 1.04 J/m², against a bar of 0.45 and 0.54 for predicting no change"}}, "known_limit": "Against measurements of liquid metals on crystals with a gap, this method's works of separation did worse than predicting no change. They are those of ideal, clean faces, and can be many times the measured ones, above all on diamond, SiC and nitrides.", "warnings": ["Nothing tests how far the two crystals would react in time, or whether this interface could be grown. Other faces, endings or oxygen contents can give very different values."], "caution": "Some of these results are doubtful; see the notes after them.", "substrate": {"formula": "TeO2", "space_group": "P4_12_12", "lattice_lengths_A": [4.776, 4.776, 7.6], "face": "(101)", "cells_in_the_ending": 1, "outer_planes_before_relaxing": "TeO₂, TeO at 0.9 Å, O at 1.2 Å, TeO at 1.7 Å", "on_the_relaxed_bare_face": "each element's outermost atom lies at a depth of 0.0 Å for O and 0.1 Å for Te", "hse06_gap_eV": 4.13, "r2scan_rvv10_gap_without_spin_orbit_coupling_eV": 3.46, "spin_orbit_coupling_included": true, "bare_ionisation_energy_eV": 7.07, "bare_electron_affinity_eV": 2.95}, "film": {"formula": "Hf3Al3C5", "space_group": "P6_3/mmc", "lattice_lengths_A": [3.312, 3.312, 27.327], "face": "(0001)", "cells_in_the_ending": 1, "outer_planes_before_relaxing": "Al, C at 0.7 Å, Hf at 2.2 Å", "on_the_relaxed_bare_face": "each element's outermost atom lies at a depth of 0.0 Å for Al, 0.6 Å for C and 2.2 Å for Hf", "note": "The lattice lengths are the unstrained crystal's, and the bare levels the strained film's.", "bare_work_function_eV": 3.21}, "fit": "9 cells of Hf₃Al₃C₅(0001) on 2 of TeO₂(101), with [2-1-10] along [010], in 85.7 Å² and 219 atoms; the film is strained by +4.3% and −3.9% in the plane and +0.1% along its normal", "values": {"electron_barrier_eV": 0.67, "hole_barrier_eV": 3.46, "work_of_separation_J_per_m2": 2.72, "shortest_distance_across_A": 1.76, "interface_dipole_eV": -0.4}, "standard_errors": {}, "definitions": {"electron_barrier_eV": "The substrate's conduction edge less the Fermi level.", "hole_barrier_eV": "The Fermi level less the substrate's valence edge.", "work_of_separation_J_per_m2": "The energy to part the interface into two relaxed slabs, with the film still strained.", "shortest_distance_across_A": "The shortest distance between an atom of the substrate and one of the film.", "interface_dipole_eV": "How far joining raises the film's levels against the substrate's, from where a common vacuum level puts them."}, "search": ["the learned potential PET-MAD, with D3's dispersion, relaxed 32 placings of 2 pairs of endings, and has a work of separation of 2.87 J/m² for this one", "TeO₂ ends, before relaxing and in one cell of its face, in TeO₂, TeO at 0.9 Å, O at 1.2 Å, TeO at 1.7 Å", "Hf₃Al₃C₅ ends, before relaxing and in one cell of its face, in Al, C at 0.7 Å, Hf at 2.2 Å"], "other_endings": [], "bonding": "shortest distance across 1.76 Å (Al–O, the film's atom first); contacts within 1.17 times their covalent radii and 0.7 Å of both atoms' shortest: Al–O 8.2 per nm² at 1.76–1.98 Å, Al–Te 3.5 per nm² at 2.59–3.00 Å", "structure": {"cell_A": [[-9.552, 0.0, 0.0], [-4.776, -8.976, 0.0], [0.0, 0.0, 46.08]], "symbols": "Te O O O Te O O Te O O O Te Te O O O Te O O Te O O O Te Te O O O Te O O Te O O O Te Te O O O Te O O Te O O O Te Te O O O Te O O Te O O O Te Te O O O Te O O Te O O O Te Te O O O Te O O Te O O O Te Te O O O Te O O Te O O O Te Te O O O Te O O Te O O O Te Te O O O Te O O Te O O O Te Al C Al C Hf C Hf C Hf C Al Al C Al C Hf C Hf C Hf C Al Al C Al C Hf C Hf C Hf C Al Al C Al C Hf C Hf C Hf C Al Al C Al C Hf C Hf C Hf C Al Al C Al C Hf C Hf C Hf C Al Al C Al C Hf C Hf C Hf C Al Al C Al C Hf C Hf C Hf C Al Al C Al C Hf C Hf C Hf C Al", "substrate_atoms": 120, "positions_from_the_learned_potential_A": [[-4.82, -1.51, 6.65], [-8.83, -3.56, 6.79], [-5.68, -8.74, 6.55], [-5.52, -6.0, 7.05], [-6.88, -7.28, 7.38], [-6.18, -2.27, 7.73], [-8.52, -0.83, 8.14], [-9.38, -4.58, 8.27], [-7.99, -5.85, 8.53], [-7.93, -3.4, 9.42], [-6.44, -7.93, 9.12], [-7.28, -1.66, 9.41], [-4.87, -7.58, 10.56], [-8.89, -1.23, 10.72], [-5.42, -5.79, 10.77], [-5.92, -3.18, 11.28], [-7.05, -4.69, 11.58], [-6.01, -8.47, 11.78], [-8.4, -7.12, 12.2], [-9.44, -1.92, 12.41], [-8.32, -3.41, 12.69], [-7.82, -0.84, 13.22], [-6.51, -5.28, 13.28], [-7.27, -8.02, 13.42], [-4.88, -5.02, 14.61], [-8.9, -7.76, 14.75], [-5.43, -3.23, 14.81], [-5.93, -0.66, 15.34], [-7.05, -2.14, 15.62], [-6.01, -5.93, 15.83], [-8.4, -4.58, 16.25], [-9.44, -8.36, 16.45], [-8.32, -0.87, 16.74], [-7.82, -7.27, 17.26], [-6.51, -2.74, 17.33], [-7.27, -5.48, 17.46], [-4.88, -2.48, 18.66], [-8.9, -5.22, 18.79], [-5.43, -0.69, 18.86], [-5.93, -7.09, 19.38], [-7.05, -8.58, 19.67], [-6.01, -3.39, 19.87], [-8.4, -2.03, 20.29], [-9.43, -5.82, 20.51], [-8.35, -7.35, 20.85], [-7.73, -4.83, 21.25], [-6.5, -0.26, 21.36], [-7.34, -3.0, 21.55], [-4.89, -8.73, 22.63], [-8.99, -2.88, 22.77], [-5.68, -7.01, 23.14], [-6.33, -4.59, 24.16], [-7.31, -6.24, 24.01], [-5.7, -1.12, 23.8], [-8.25, -8.34, 24.09], [-10.09, -3.21, 24.33], [-8.96, -3.86, 25.75], [-9.17, -1.26, 26.47], [-7.12, -6.66, 25.82], [-7.37, -1.07, 25.02], [-9.59, -1.51, 6.65], [-4.05, -3.56, 6.79], [-10.46, -8.74, 6.55], [-10.3, -6.0, 7.05], [-11.65, -7.28, 7.38], [-1.4, -2.27, 7.73], [-3.74, -0.83, 8.14], [-4.61, -4.58, 8.27], [-3.21, -5.85, 8.53], [-3.16, -3.4, 9.42], [-11.22, -7.93, 9.12], [-2.5, -1.66, 9.41], [-9.64, -7.58, 10.56], [-4.12, -1.23, 10.72], [-10.2, -5.79, 10.77], [-10.7, -3.18, 11.28], [-11.83, -4.69, 11.58], [-10.78, -8.47, 11.78], [-13.17, -7.12, 12.2], [-4.67, -1.92, 12.41], [-3.54, -3.41, 12.69], [-3.04, -0.84, 13.22], [-11.28, -5.28, 13.28], [-12.05, -8.02, 13.42], [-9.66, -5.02, 14.61], [-13.67, -7.76, 14.75], [-10.21, -3.23, 14.81], [-1.16, -0.66, 15.34], [-2.28, -2.14, 15.62], [-10.78, -5.93, 15.83], [-3.62, -4.58, 16.25], [-4.67, -8.36, 16.45], [-3.54, -0.87, 16.74], [-12.6, -7.27, 17.26], [-1.73, -2.74, 17.33], [-12.05, -5.48, 17.46], [-9.66, -2.48, 18.66], [-4.12, -5.22, 18.79], [-0.66, -0.69, 18.86], [-10.71, -7.09, 19.38], [-11.83, -8.58, 19.67], [-10.78, -3.39, 19.87], [-3.62, -2.03, 20.29], [-4.66, -5.78, 20.5], [-13.1, -7.28, 20.79], [-2.91, -4.81, 21.14], [-1.7, -0.21, 21.39], [-2.46, -3.03, 21.42], [-4.78, -0.01, 22.58], [-3.8, -3.92, 23.42], [-10.37, -7.29, 22.91], [-10.32, -4.97, 23.63], [-11.68, -6.43, 24.11], [-0.86, -0.76, 23.93], [-12.68, -8.29, 24.26], [-4.58, -4.02, 25.09], [-4.25, -5.85, 25.7], [-2.71, -3.65, 25.9], [-10.79, -6.72, 25.74], [-3.07, -0.96, 25.36], [-10.64, -2.5, 39.53], [-10.64, -4.42, 39.32], [-10.64, -4.45, 37.36], [-10.64, -2.45, 36.46], [-2.68, -3.4, 35.06], [-10.64, -4.43, 33.78], [-10.65, -2.44, 32.44], [-2.68, -3.43, 31.08], [-10.61, -4.47, 29.75], [-10.65, -2.42, 28.4], [-2.65, -3.44, 27.63], [-4.28, -2.5, 39.53], [-4.28, -4.42, 39.32], [-4.27, -4.45, 37.36], [-4.27, -2.45, 36.46], [-5.86, -3.4, 35.06], [-4.27, -4.43, 33.78], [-4.27, -2.44, 32.43], [-5.87, -3.43, 31.08], [-4.26, -4.45, 29.84], [-4.27, -2.4, 28.37], [-5.86, -3.37, 27.68], [-7.46, -2.5, 39.53], [-7.46, -4.42, 39.32], [-7.46, -4.45, 37.36], [-7.46, -2.45, 36.46], [-9.05, -3.4, 35.06], [-7.46, -4.43, 33.78], [-7.45, -2.44, 32.44], [-9.05, -3.43, 31.07], [-7.49, -4.47, 29.77], [-7.44, -2.39, 28.37], [-9.05, -2.98, 27.31], [-9.05, -5.49, 39.53], [-9.05, -7.42, 39.32], [-9.05, -7.44, 37.36], [-9.05, -5.44, 36.46], [-10.64, -6.4, 35.06], [-9.05, -7.42, 33.78], [-9.05, -5.43, 32.43], [-10.64, -6.42, 31.07], [-9.04, -7.44, 29.78], [-9.05, -5.5, 28.36], [-10.65, -6.41, 27.49], [-12.24, -5.49, 39.53], [-12.24, -7.42, 39.32], [-12.23, -7.44, 37.36], [-12.23, -5.44, 36.46], [-4.27, -6.4, 35.06], [-12.23, -7.42, 33.78], [-12.23, -5.42, 32.43], [-4.28, -6.41, 31.07], [-12.24, -7.41, 29.77], [-12.22, -5.41, 28.38], [-4.28, -6.28, 27.46], [-5.87, -5.49, 39.53], [-5.87, -7.42, 39.32], [-5.87, -7.44, 37.36], [-5.87, -5.44, 36.46], [-7.46, -6.4, 35.06], [-5.87, -7.42, 33.78], [-5.87, -5.42, 32.42], [-7.45, -6.41, 31.07], [-5.86, -7.46, 29.77], [-5.87, -5.32, 28.31], [-7.45, -6.39, 27.52], [-7.46, -8.48, 39.53], [-2.68, -1.43, 39.32], [-2.68, -1.46, 37.36], [-7.46, -8.44, 36.46], [-4.27, -0.41, 35.06], [-2.68, -1.43, 33.78], [-7.46, -8.41, 32.43], [-4.28, -0.43, 31.09], [-2.67, -1.43, 29.8], [-7.43, -8.39, 28.39], [-4.28, -0.4, 27.59], [-10.64, -8.48, 39.53], [-5.87, -1.43, 39.32], [-5.87, -1.46, 37.36], [-10.64, -8.44, 36.46], [-7.46, -0.41, 35.06], [-5.87, -1.43, 33.78], [-10.64, -8.41, 32.43], [-7.47, -0.43, 31.07], [-5.87, -1.43, 29.82], [-10.66, -8.4, 28.32], [-7.57, -0.4, 27.56], [-13.83, -8.48, 39.53], [-9.05, -1.43, 39.32], [-9.05, -1.46, 37.36], [-13.83, -8.44, 36.46], [-1.09, -0.41, 35.06], [-9.05, -1.43, 33.78], [-13.82, -8.41, 32.43], [-1.08, -0.43, 31.07], [-9.06, -1.51, 29.87], [-13.85, -8.22, 28.29], [-1.01, -0.46, 27.43]], "relaxed_positions_A": [[-4.82, -1.51, 6.65], [-8.83, -3.56, 6.79], [-5.68, -8.74, 6.55], [-5.52, -6.0, 7.05], [-6.88, -7.28, 7.38], [-6.18, -2.27, 7.73], [-8.52, -0.83, 8.14], [-9.38, -4.58, 8.27], [-7.99, -5.85, 8.53], [-7.93, -3.4, 9.42], [-6.44, -7.93, 9.12], [-7.28, -1.66, 9.41], [-4.87, -7.58, 10.56], [-8.89, -1.23, 10.72], [-5.42, -5.79, 10.77], [-5.92, -3.18, 11.28], [-7.05, -4.69, 11.58], [-6.01, -8.47, 11.78], [-8.4, -7.12, 12.2], [-9.44, -1.92, 12.41], [-8.32, -3.41, 12.69], [-7.82, -0.84, 13.22], [-6.51, -5.28, 13.28], [-7.27, -8.02, 13.42], [-4.88, -5.02, 14.61], [-8.9, -7.76, 14.75], [-5.43, -3.23, 14.81], [-5.93, -0.66, 15.34], [-7.05, -2.14, 15.62], [-6.01, -5.93, 15.83], [-8.4, -4.58, 16.25], [-9.44, -8.36, 16.45], [-8.32, -0.87, 16.74], [-7.82, -7.27, 17.26], [-6.51, -2.74, 17.33], [-7.27, -5.48, 17.46], [-4.88, -2.48, 18.66], [-8.9, -5.22, 18.79], [-5.43, -0.69, 18.86], [-5.93, -7.09, 19.38], [-7.05, -8.58, 19.67], [-6.01, -3.39, 19.87], [-8.4, -2.03, 20.29], [-9.42, -5.83, 20.51], [-8.35, -7.36, 20.83], [-7.75, -4.82, 21.24], [-6.53, -0.27, 21.34], [-7.36, -3.0, 21.57], [-4.91, -8.74, 22.65], [-8.95, -2.92, 22.81], [-5.71, -7.03, 23.14], [-6.28, -4.59, 24.12], [-7.27, -6.21, 24.04], [-5.89, -1.04, 23.84], [-8.37, -8.34, 24.13], [-10.07, -3.19, 24.39], [-8.96, -3.91, 25.76], [-9.39, -1.34, 26.28], [-7.03, -6.7, 25.82], [-7.61, -1.0, 25.12], [-9.59, -1.51, 6.65], [-4.05, -3.56, 6.79], [-10.46, -8.74, 6.55], [-10.3, -6.0, 7.05], [-11.65, -7.28, 7.38], [-1.4, -2.27, 7.73], [-3.74, -0.83, 8.14], [-4.61, -4.58, 8.27], [-3.21, -5.85, 8.53], [-3.16, -3.4, 9.42], [-11.22, -7.93, 9.12], [-2.5, -1.66, 9.41], [-9.64, -7.58, 10.56], [-4.12, -1.23, 10.72], [-10.2, -5.79, 10.77], [-10.7, -3.18, 11.28], [-11.83, -4.69, 11.58], [-10.78, -8.47, 11.78], [-13.17, -7.12, 12.2], [-4.67, -1.92, 12.41], [-3.54, -3.41, 12.69], [-3.04, -0.84, 13.22], [-11.28, -5.28, 13.28], [-12.05, -8.02, 13.42], [-9.66, -5.02, 14.61], [-13.67, -7.76, 14.75], [-10.21, -3.23, 14.81], [-1.16, -0.66, 15.34], [-2.28, -2.14, 15.62], [-10.78, -5.93, 15.83], [-3.62, -4.58, 16.25], [-4.67, -8.36, 16.45], [-3.54, -0.87, 16.74], [-12.6, -7.27, 17.26], [-1.73, -2.74, 17.33], [-12.05, -5.48, 17.46], [-9.66, -2.48, 18.66], [-4.12, -5.22, 18.79], [-0.66, -0.69, 18.86], [-10.71, -7.09, 19.38], [-11.83, -8.58, 19.67], [-10.78, -3.39, 19.87], [-3.62, -2.03, 20.29], [-4.65, -5.79, 20.5], [-13.1, -7.28, 20.78], [-2.92, -4.81, 21.1], [-1.72, -0.2, 21.36], [-2.48, -3.03, 21.44], [-4.86, -0.04, 22.65], [-3.71, -3.99, 23.41], [-10.44, -7.3, 22.9], [-10.35, -4.96, 23.66], [-11.65, -6.36, 24.14], [-1.0, -0.82, 23.81], [-12.96, -8.32, 24.29], [-4.52, -3.98, 25.08], [-4.17, -5.79, 25.7], [-2.66, -3.62, 25.9], [-10.8, -6.74, 25.76], [-3.18, -0.95, 25.32], [-10.53, -2.5, 39.56], [-10.53, -4.43, 39.35], [-10.52, -4.45, 37.39], [-10.52, -2.46, 36.49], [-2.56, -3.41, 35.09], [-10.52, -4.43, 33.8], [-10.53, -2.43, 32.47], [-2.56, -3.42, 31.11], [-10.5, -4.44, 29.79], [-10.56, -2.4, 28.44], [-2.56, -3.42, 27.64], [-4.16, -2.5, 39.56], [-4.16, -4.43, 39.35], [-4.16, -4.45, 37.39], [-4.16, -2.46, 36.49], [-5.75, -3.41, 35.09], [-4.16, -4.43, 33.8], [-4.16, -2.43, 32.47], [-5.76, -3.41, 31.1], [-4.15, -4.44, 29.88], [-4.17, -2.37, 28.38], [-5.77, -3.34, 27.73], [-7.34, -2.5, 39.56], [-7.34, -4.43, 39.35], [-7.34, -4.45, 37.39], [-7.34, -2.46, 36.49], [-8.93, -3.41, 35.09], [-7.34, -4.43, 33.8], [-7.34, -2.43, 32.47], [-8.93, -3.41, 31.08], [-7.38, -4.47, 29.81], [-7.36, -2.31, 28.3], [-9.0, -2.99, 27.33], [-8.93, -5.49, 39.56], [-8.93, -7.42, 39.35], [-8.93, -7.44, 37.39], [-8.93, -5.45, 36.49], [-10.52, -6.4, 35.09], [-8.93, -7.42, 33.8], [-8.93, -5.42, 32.46], [-10.52, -6.4, 31.11], [-8.92, -7.41, 29.83], [-8.94, -5.46, 28.37], [-10.54, -6.38, 27.51], [-12.12, -5.49, 39.56], [-12.12, -7.42, 39.35], [-12.12, -7.44, 37.39], [-12.12, -5.45, 36.49], [-4.15, -6.4, 35.09], [-12.12, -7.42, 33.8], [-12.11, -5.4, 32.46], [-4.16, -6.39, 31.1], [-12.12, -7.36, 29.83], [-12.12, -5.38, 28.4], [-4.17, -6.24, 27.47], [-5.75, -5.49, 39.56], [-5.75, -7.42, 39.35], [-5.75, -7.44, 37.39], [-5.75, -5.45, 36.49], [-7.34, -6.4, 35.09], [-5.75, -7.42, 33.8], [-5.75, -5.42, 32.46], [-7.33, -6.39, 31.09], [-5.74, -7.44, 29.8], [-5.77, -5.3, 28.32], [-7.34, -6.37, 27.53], [-7.34, -8.48, 39.56], [-2.57, -1.44, 39.35], [-2.56, -1.46, 37.39], [-7.34, -8.44, 36.49], [-4.15, -0.42, 35.09], [-2.56, -1.44, 33.8], [-7.34, -8.4, 32.46], [-4.16, -0.41, 31.11], [-2.55, -1.43, 29.83], [-7.3, -8.36, 28.39], [-4.16, -0.35, 27.64], [-10.53, -8.48, 39.56], [-5.75, -1.44, 39.35], [-5.75, -1.46, 37.39], [-10.52, -8.44, 36.49], [-7.34, -0.42, 35.09], [-5.75, -1.44, 33.8], [-10.53, -8.39, 32.46], [-7.35, -0.41, 31.1], [-5.74, -1.42, 29.88], [-10.51, -8.33, 28.37], [-7.32, -0.29, 27.66], [-13.71, -8.48, 39.56], [-8.93, -1.44, 39.35], [-8.93, -1.46, 37.39], [-13.71, -8.44, 36.49], [-0.97, -0.42, 35.09], [-8.93, -1.44, 33.8], [-13.71, -8.4, 32.46], [-0.97, -0.41, 31.09], [-8.94, -1.47, 29.87], [-13.71, -8.23, 28.27], [-0.9, -0.43, 27.49]], "largest_force_eV_per_A": 0.071}, "notes_on_the_results": {"warnings": ["Hf₃Al₃C₅ has few states at its Fermi level, which its faces, strain or doping can therefore move, and it's calculated without spin–orbit coupling.", "The joined cell has rearranged, moving an atom of O in TeO₂ by 2.0 Å, and another search could end elsewhere.", "The crystals have begun to react or mix, and the values include that. These atoms have lost at least half of their shortest bonds to their own crystal, and are bonded to the other: 4 O of TeO₂ (from Te to Al) and 1 Te of TeO₂ (from O to Al)."]}, "run_times": ["structure search with the learned potential PET-MAD and D3 (219 atoms): 567 s on 16 vCPUs (AMD EPYC).", "r²SCAN+rVV10 potentials and edges of a bulk crystal in our DFT code (12 atoms): 5 s on 16 vCPUs (AMD EPYC).", "HSE06 band edges of a bulk crystal in our DFT code (12 atoms): 10 s on 16 vCPUs (AMD EPYC).", "r²SCAN+rVV10 relaxation of a slab in our DFT code, 3 runs (99 to 219 atoms): 91 to 2,276 s each on 16 vCPUs (Intel Xeon).", "r²SCAN+rVV10 single point of a slab in our DFT code (219 atoms): 947 s on 60 vCPUs (Intel Xeon).", "r²SCAN+rVV10 single point of a slab in our DFT code, 2 runs (99 to 120 atoms): 318 to 512 s each on 16 vCPUs (Intel Xeon)."]}